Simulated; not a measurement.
{"material": "amorphous Ge₃₃As₆Te₆₁", "family": "chalcogenide glasses", "design": {"Ge": 33, "As": 6, "Sb": 0, "Si": 0, "Ga": 0, "chalcogens": {"Te": 100}}, "nominal_atomic_percent": {"Ge": 33, "As": 6, "Te": 61.0}, "method": "One small cell of this glass, which a learned potential quenched from the melt. r²SCAN-D3 in the DFT code relaxed the atoms without spin, in a cell whose volume the potential had set, and HSE06 was run on the result. A gap lies between a cell's highest filled and lowest empty levels at Γ. The gap without tail states leaves about four orbitals per hundred atoms out of each band. The formation energy is from the elements' crystals, with no correction. The quench is many orders of magnitude faster than any real melt's, and the glass has no hydrogen or pores, so a deposited film may be denser or lighter. This composition may crystallise or unmix when it is really melted. In tests r²SCAN-D3 lowered the potential's resting cells by 20 to 75 meV/atom, so the potential's structures are approximate.", "check_against_measurements": "None of these values has been checked against measurements.", "atoms_in_the_cell": {"As": 4, "Ge": 26, "Te": 48}, "shows_crystalline_order": false, "formation_energy_ev_per_atom": 0.058, "r2scan_gap_ev": 0.652, "r2scan_gap_without_tail_states_ev": 0.944, "hse06_gap_ev": 0.919, "hse06_gap_without_tail_states_ev": 1.247, "relaxation": {"converged": true, "steps": 28, "energy_change_ev": -2.222, "largest_force_left_ev_per_angstrom": 0.042}, "structure_from_the_learned_potential": {"cubic_cell_side_angstrom": 13.75, "positions_angstrom": {"As": [[2.813, 8.529, 13.138], [3.01, 11.372, 13.355], [8.873, 5.017, 1.563], [13.314, 13.449, 12.326]], "Ge": [[11.151, 5.396, 7.495], [9.832, 8.305, 4.548], [0.195, 6.336, 10.666], [11.832, 13.256, 8.857], [3.188, 1.908, 3.141], [5.004, 7.979, 0.458], [1.408, 3.224, 12.738], [3.524, 0.575, 10.508], [9.042, 1.678, 0.3], [2.175, 5.861, 2.519], [9.876, 5.912, 10.04], [11.751, 1.403, 5.574], [2.558, 6.588, 11.52], [9.007, 2.159, 11.527], [6.838, 0.861, 8.849], [9.41, 12.272, 6.412], [13.61, 2.462, 9.28], [5.611, 10.065, 11.203], [9.31, 9.022, 8.272], [3.786, 2.755, 7.094], [0.177, 11.678, 1.949], [10.435, 12.543, 2.955], [2.009, 9.129, 8.927], [8.388, 12.682, 8.678], [0.45, 3.966, 4.864], [6.225, 7.317, 3.668]], "Te": [[1.591, 10.067, 6.515], [13.117, 9.908, 3.705], [13.413, 8.816, 10.022], [6.464, 7.721, 12.076], [1.066, 3.387, 2.234], [7.719, 2.916, 7.487], [8.504, 5.927, 4.133], [6.864, 10.556, 8.905], [1.957, 0.598, 13.284], [1.049, 1.871, 6.487], [12.665, 0.206, 2.314], [9.147, 0.556, 4.719], [13.737, 5.092, 8.316], [2.232, 13.65, 4.54], [2.785, 11.573, 2.311], [5.111, 7.585, 6.022], [12.065, 5.553, 12.303], [4.621, 1.303, 1.036], [10.094, 8.46, 10.824], [0.959, 7.55, 0.904], [10.755, 3.177, 1.624], [3.889, 4.612, 12.642], [11.996, 11.853, 6.659], [7.145, 2.913, 1.643], [2.525, 3.102, 10.109], [1.605, 6.31, 5.021], [8.003, 6.704, 8.177], [11.57, 7.94, 6.518], [8.233, 4.673, 11.772], [10.122, 12.483, 10.646], [4.839, 5.744, 1.934], [12.381, 2.782, 11.862], [6.261, 9.465, 2.189], [3.243, 10.981, 10.286], [4.498, 0.218, 7.796], [3.565, 7.057, 9.147], [8.15, 10.209, 5.318], [0.518, 13.22, 9.842], [5.638, 11.746, 13.205], [10.9, 9.111, 2.287], [13.408, 10.918, 13.251], [6.324, 1.341, 11.336], [4.826, 3.245, 4.642], [4.216, 10.179, 5.747], [11.552, 4.138, 4.957], [10.962, 1.903, 8.184], [8.981, 12.871, 0.724], [5.578, 4.421, 8.354]]}}, "structure_relaxed_by_dft": {"cubic_cell_side_angstrom": 13.75, "positions_angstrom": {"As": [[2.707, 8.442, 13.128], [2.794, 11.39, 13.249], [9.628, 4.713, 1.301], [13.291, 13.423, 12.469]], "Ge": [[10.735, 5.505, 7.638], [9.572, 8.382, 4.726], [0.219, 6.417, 10.63], [11.584, 13.244, 8.798], [3.739, 1.663, 2.85], [4.973, 8.078, 0.326], [1.526, 3.204, 12.582], [3.532, 0.66, 10.45], [9.368, 1.498, 0.144], [2.398, 5.715, 2.571], [10.196, 6.172, 10.718], [11.452, 1.619, 5.434], [2.644, 6.669, 11.351], [9.201, 2.372, 11.453], [6.759, 1.033, 8.869], [9.209, 12.439, 6.323], [13.547, 2.589, 8.917], [5.639, 10.134, 11.113], [9.499, 9.154, 9.254], [4.046, 2.625, 6.594], [0.011, 11.462, 2.032], [10.295, 12.387, 3.008], [1.672, 9.247, 8.992], [8.216, 12.781, 8.661], [0.197, 3.743, 4.463], [6.018, 7.612, 3.719]], "Te": [[1.49, 10.2, 6.518], [13.029, 9.53, 3.641], [12.985, 8.876, 10.26], [6.222, 7.637, 11.759], [1.706, 3.233, 1.979], [7.616, 3.16, 7.605], [8.16, 6.221, 4.357], [6.937, 10.449, 8.802], [2.13, 0.322, 13.26], [1.512, 2.011, 6.231], [12.66, 0.01, 2.592], [9.01, 0.655, 4.504], [13.505, 5.273, 8.273], [2.418, 13.614, 4.19], [2.63, 11.255, 2.389], [5.058, 7.848, 6.141], [12.936, 5.051, 12.665], [5.093, 0.903, 0.856], [10.301, 8.593, 11.93], [1.064, 7.445, 1.071], [11.424, 2.739, 1.299], [3.811, 4.705, 12.647], [11.732, 11.834, 6.612], [7.803, 2.895, 1.798], [2.274, 3.073, 9.944], [1.641, 5.971, 5.024], [8.07, 6.838, 9.101], [11.246, 8.088, 6.704], [8.644, 4.822, 12.502], [9.896, 12.527, 10.661], [4.996, 5.899, 1.863], [12.112, 2.728, 11.362], [6.104, 9.687, 2.097], [3.245, 11.026, 10.283], [4.563, 0.247, 7.625], [3.313, 7.178, 8.856], [7.93, 10.466, 5.116], [0.204, 13.123, 9.918], [5.521, 11.762, 13.202], [10.73, 8.716, 2.366], [13.414, 10.852, 13.254], [6.042, 1.65, 11.247], [5.308, 3.022, 4.371], [4.187, 10.451, 6.088], [11.139, 4.387, 5.187], [10.629, 1.815, 8.024], [9.33, 12.681, 0.474], [5.215, 4.473, 8.025]]}}, "run_times": ["a learned potential's quench at 0.5 K/ps in LAMMPS, 4 melts to a run, 4 runs (400 atoms): 5,600 to 6,013 s each on 4 vCPUs (AMD EPYC).", "a learned potential's quench of 6 small cells in LAMMPS (78 atoms): 194 s on 4 vCPUs (AMD EPYC).", "r²SCAN-D3 relaxation, 6 runs (78 to 81 atoms): 100 to 333 s each on 16 vCPUs (AMD EPYC, Intel Xeon).", "r²SCAN-D3 single point, 6 runs (78 to 81 atoms): 9 to 23 s each on 16 vCPUs (AMD EPYC, Intel Xeon).", "HSE06 single point, 6 runs (78 to 81 atoms): 28 to 55 s each on 16 vCPUs (AMD EPYC, Intel Xeon)."]}